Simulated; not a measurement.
{"reaction": "Sb(N(CH3)2)3 + Zn(C2H5)2 → Sb(N(CH3)2)2(C2H5) + Zn(N(CH3)2)(C2H5)", "what": "Exchange of ligands in the gas: N(CH3)2 on Sb changes places with C2H5 on the Zn of Zn(C2H5)2.", "about": "One reaction of two uncharged molecules in the gas. The first is a precursor for atomic layer or chemical vapour deposition, a fragment of one or the product of its earlier exchanges, and the other a co-reactant, etchant, by-product or radical that it may meet. Such reactions run where doses overlap, and are only analogues of those on a surface. The reaction was listed by rule, so the same pair may react faster in another way, and its molecules may never have been made. Each is taken as a monomer, though some, such as BH3 and many of Al's, dimerise. Formulas show which atoms are joined, and no multiple bonds.", "method": {"program": "PySCF 2.15.1, in Gaussian basis sets with density fitting. Elements beyond Kr have scalar-relativistic core potentials, and lighter ones no relativity.", "search": "The learned potential OrbMol-v2 searched each molecule's shapes, conformers and spins. It sought the path from random guesses with the bonds half made, and by drawing the free molecules together, and followed each saddle down on both sides. Isomers of one complex are taken to interconvert freely.", "structures": "The lowest few forms of each molecule and the lowest path's saddles were relaxed in ωB97X-D3(BJ), in def2-TZVP with def2-SVP on C and H. So were that path's intermediates, and the reactants' complex and the deepest one where the potential binds them by over 34 kJ/mol, in one whole spin. That functional also gave the harmonic vibrations (by finite differences), the dipoles, the Mayer bond orders and the Hirshfeld charges, whose free atoms are spherical, spin-restricted Hartree–Fock ones.", "energies": "Single points on those structures in def2-TZVPD, with no counterpoise correction. ωB97M-V is the main method, and each molecule has the spin that is lowest in it. Open shells are unrestricted, and so is a singlet saddle, pair's complex or molecule with a partly filled d shell, where ωB97X-D3(BJ) finds that lower. Those states were tested for stability only in that functional, from which the others start. The d⁰ molecules of Cr, Ru and Os were tested too, unless a doubt says otherwise, but are taken as open shells only where all four functionals prefer that by 8 kJ/mol or more, since exact exchange favours it. Other singlet molecules are restricted and untested. r²SCAN has no exact exchange, and usually puts barriers too low. Spin–orbit coupling is left out, but for the levels of free O, OH and halogen atoms, which are from separate first-order PBE0 runs in our DFT code.", "thermal_terms": "Ideal gases at 1 bar, of rigid rotors with unscaled harmonic vibrations, each in one conformer. The entropy of modes under about 100 cm⁻¹ is damped by Grimme's formula. All the methods share these terms.", "rates": "Transition-state theory from the free reactants over each saddle, with Eckart's tunnelling. That is in series with their meeting, as hard spheres 5 Å across, and with the products' parting, by detailed balance with such a meeting (or for a single product, with its falling apart at kT/h). They're forward rates, in the limit of high pressure, with any complex in a steady state. An error of 10 kJ/mol changes one eightfold at 300 °C. The shared entropies' error can be tenfold too, and isn't in the spread."}, "known_errors": ["Against measurements on small molecules, ωB97M-V missed three of our five marks. Its reaction enthalpies are off by 7 kJ/mol on average (8%) in 27 cases with no transition metal, which passed, and by 20 (24%) in 14 with one, which missed. Its 16 rates of abstraction are off threefold on average, which passed. Its 12 other rates are off twentyfold, and their changes between like cases by 106%, which missed. The worst are its only two of transition metals: Ti(NMe2)4 with NH3 is ten million times too slow, for no known reason, and Fe(CO)4 with H2, which changes spin, 20,000 times too fast. Its 20 activation energies are off by 7 kJ/mol (42%), which missed. In that order CCSD(T), which lacks that Ti case, is off by 6%, 16%, elevenfold, eightfold and 21%. Four more cases have no calculated rate. Nearly all the rates are of silanes and germanes, and none is of Mo, W, Ru, Rh or Ir, nor of an exchange between centres, a silylation, an addition to an oxo or a transfer of O.", "In 47 random cases with a rate, most of them small, a separate search from other random starts gave one over ten times higher in 1 (2%), by 300,000 times, and over ten times lower in 2.", "DFT refines only the potential's lowest saddle for a stage, unless that fails. "], "molecules": {"Sb(N(CH3)2)3": {"spin": "singlet", "reacting_bonds": ["Sb–N 2.01 Å, order 0.89"], "charges_e": ["Sb +0.45"], "dipole_D": 0.31, "symmetry_number": 1}, "Zn(C2H5)2": {"spin": "singlet", "reacting_bonds": ["Zn–C 1.96 Å, order 0.97"], "charges_e": ["Zn +0.48"], "dipole_D": 0.13, "symmetry_number": 2}, "Sb(N(CH3)2)2(C2H5)": {"spin": "singlet", "reacting_bonds": ["Sb–C 2.14 Å, order 1.04"], "charges_e": ["Sb +0.39"], "dipole_D": 0.64, "symmetry_number": 1}, "Zn(N(CH3)2)(C2H5)": {"spin": "singlet", "reacting_bonds": ["Zn–N 1.82 Å, order 0.98"], "charges_e": ["Zn +0.50"], "dipole_D": 0.35, "symmetry_number": 1}}, "reaction_enthalpy_at_298_K_kJ_mol": {"ωB97M-V": -7.0, "PW6B95-D3(BJ)": -6.0, "PBE0-D3(BJ)": -8.0, "r²SCAN-D4": -7.3, "range": "2.0 kJ/mol, of values near zero", "signs": "agree"}, "of_which_zero_point_kJ_mol": 0.8, "reaction_entropy_at_298_K_J_mol_K": 16.7, "ωB97M-V_reaction_free_energy_at_1_bar_kJ_mol": {"100 °C": -13.2, "200 °C": -14.6, "300 °C": -16.0, "400 °C": -17.4}, "paths": [{"whole_spin": "singlet", "tries": 224, "path": "The lowest found. A lower one may exist.", "stages": [{"saddle_between": "the reactants' complex and the products' complex, by descents on the potential, whose saddle is like this one", "imaginary_mode_cm-1": "116i", "enthalpy_over_the_free_reactants_at_298_K_kJ_mol": {"ωB97M-V": 40.9, "PW6B95-D3(BJ)": 35.6, "PBE0-D3(BJ)": 37.6, "r²SCAN-D4": 30.1, "range": "10.8 kJ/mol, 30% of their mean size", "signs": "agree"}, "of_which_zero_point_kJ_mol": 6.2, "entropy_at_298_K_J_mol_K": -222.7, "parting": ["Sb–N 2.49 Å, order 0.38", "Zn–C 2.95 Å, order 0.08"], "forming": ["Sb–C 2.24 Å, order 0.89", "Zn–N 1.97 Å, order 0.53"], "other_bonds_between_the_two": ["N–Zn 2.11 Å, order 0.34"], "charge_on_the_first_reactants_atoms_e": -0.07, "structure_Å": "Sb 0.00 0.00 0.00; C -2.92 -0.40 1.84; H -2.51 -0.86 2.76; H -2.84 0.69 1.95; H -4.00 -0.65 1.82; N -2.23 -0.88 0.64; C -2.50 -2.33 0.54; H -3.59 -2.52 0.49; H -2.02 -2.75 -0.35; H -2.11 -2.88 1.41; C -0.69 0.75 -2.82; H 0.37 0.82 -3.12; H -0.99 1.71 -2.39; H -1.30 0.59 -3.73; N -0.93 -0.34 -1.87; C -0.60 -1.62 -2.48; H -1.32 -1.86 -3.28; H 0.41 -1.60 -2.94; H -0.61 -2.42 -1.73; C 1.70 -2.35 0.09; H 1.95 -3.40 0.33; H 2.51 -1.71 0.50; H 1.75 -2.26 -1.01; N 0.37 -2.02 0.58; C 0.37 -2.12 2.03; H -0.60 -1.78 2.44; H 1.17 -1.52 2.52; H 0.51 -3.17 2.36; Zn -2.86 -0.09 -1.05; C -1.20 1.85 0.42; H -2.20 1.95 -0.03; H -1.34 1.86 1.51; C -0.30 3.03 0.02; H 0.71 2.91 0.45; H -0.17 3.11 -1.07; H -0.70 3.99 0.38; C -4.31 0.74 -2.10; H -5.29 0.34 -1.78; H -4.20 0.43 -3.15; C -4.32 2.27 -2.01; H -5.11 2.72 -2.64; H -4.50 2.62 -0.98; H -3.37 2.71 -2.34"}], "lowest_complexes_found": [{"what": "the products' complex", "enthalpy_over_the_free_reactants_at_298_K_kJ_mol": {"ωB97M-V": -87.6, "PW6B95-D3(BJ)": -85.2, "PBE0-D3(BJ)": -89.2, "r²SCAN-D4": -89.4, "range": "4.2 kJ/mol, 5% of their mean size", "signs": "agree"}, "entropy_at_298_K_J_mol_K": -196.5, "parting": ["Sb–N 2.62 Å, order 0.23", "Zn–C 3.37 Å, order 0.03"], "forming": ["Sb–C 2.14 Å, order 1.03", "Zn–N 1.93 Å, order 0.62"], "other_bonds_between_the_two": ["N–Zn 2.12 Å, order 0.33"], "charge_on_the_first_reactants_atoms_e": -0.12}, {"what": "the reactants' complex", "enthalpy_over_the_free_reactants_at_298_K_kJ_mol": {"ωB97M-V": -55.3, "PW6B95-D3(BJ)": -51.1, "PBE0-D3(BJ)": -48.2, "r²SCAN-D4": -51.9, "range": "7.1 kJ/mol, 14% of their mean size", "signs": "agree"}, "entropy_at_298_K_J_mol_K": -201.6, "parting": ["Sb–N 2.04 Å, order 0.79", "Zn–C 2.01 Å, order 0.97"], "forming": ["Sb–C 3.52 Å, order 0.03", "Zn–N 2.35 Å, order 0.15"], "other_bonds_between_the_two": ["N–Zn 2.39 Å, order 0.14"], "charge_on_the_first_reactants_atoms_e": 0.24}]}], "rates": {"°C": [100, 200, 300, 400], "log10_rate_constant_cm3_per_molecule_and_s": {"ωB97M-V": [-23.8, -22.3, -21.3, -20.6], "PW6B95-D3(BJ)": [-23.0, -21.7, -20.9, -20.2], "PBE0-D3(BJ)": [-23.3, -21.9, -21.0, -20.3], "r²SCAN-D4": [-22.2, -21.1, -20.3, -19.8], "range": [1.6, 1.2, 1.0, 0.8]}, "ωB97M-V_log10_chance_per_collision": [-14.1, -12.8, -11.8, -11.1], "ωB97M-V_limited_at_300_°C_by": "a saddle", "ωB97M-V_tunnelling_factor_at_the_highest_saddle": [1.0, 1.0, 1.0, 1.0]}, "run_times": ["search over shapes, conformers and spins, with the learned potential OrbMol-v2, 2 runs (26 to 28 atoms): 161 to 225 s each on 16 vCPUs (AMD EPYC).", "ωB97X-D3(BJ) relaxations and vibrations, and single points in four functionals, in PySCF (28 atoms): 1,837 s on 16 vCPUs (AMD EPYC).", "search over shapes, conformers and spins, with the learned potential OrbMol-v2, 2 runs (15 to 17 atoms): 30 to 48 s each on 4 vCPUs (AMD EPYC).", "ωB97X-D3(BJ) relaxations and vibrations, and single points in four functionals, in PySCF, 3 runs (15 to 26 atoms): 303 to 3,638 s each on 8 vCPUs (AMD EPYC).", "search for a reaction's path, with the learned potential OrbMol-v2 (43 atoms): 2,746 s on 16 vCPUs (AMD EPYC).", "ωB97X-D3(BJ) saddle search and vibrations, and single points in four functionals, in PySCF (43 atoms): 9,029 s on 32 vCPUs (AMD EPYC).", "ωB97X-D3(BJ) relaxation of a complex, its vibrations, and single points in four functionals, in PySCF, 2 runs (43 atoms): 8,800 to 10,591 s each on 32 vCPUs (AMD EPYC, Intel Xeon).", "search for a reaction's path, with the learned potential OrbMol-v2 (43 atoms): 3,236 s on 32 vCPUs (Intel Xeon)."]}